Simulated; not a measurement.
{"formula": "Y5Bi3S", "space_group": "P6_3/mcm", "property": "magnetic ground state among collinear orders", "method": {"name": "r²SCAN+rVV10", "program": "dft", "known_error": "On metals with no moment on V to Ni or in an f shell in our tests, it told rightly whether a magnet has a net moment or is an antiferromagnet in 4 of 7, gave moments to 7 of 18 that have no magnetic order, and made weak magnets' moments several times too large. Its competing phases and elements may have used any of our builds. Put on one zero, their energies agreed within 0.13 meV per atom in nine of ten, but about one magnetic run in fifty ended in another state."}, "notes": ["The moments are spins alone, and a site's is that within a sphere whose radius is about 0.4 of its atom's shortest bond.", "A label such as Y1 counts that element's sites, in the structure's order.", "The values with spin–orbit coupling rest on a further run, with no atom moved and the spins started along c. All the others leave it out."], "caution": "Some of these results are doubtful; see the notes after them.", "structure": {"cell": {"a": 9.115, "c": 6.565}, "sites": [["Y", "4d", "1/3", "2/3", 0], ["Y", "6g", 0.2484, 0, 0.25], ["Bi", "6g", 0.6045, 0, 0.25], ["S", "2b", 0, 0, 0]], "relaxed_in": "r²SCAN+rVV10", "starting_structure": "a guess, made by putting other elements into another crystal's structure, and relaxing or resizing it with learned potentials"}, "values": {"magnetic_order": "antiferromagnetic", "kind_of_order_is_decided_in_this_method": false, "net_moment_μB_per_formula_unit": 0.0, "site_moments_μB": {"Y1": [0.18, -0.18]}, "with_spin_orbit": {"sizes_of_spin_moments_μB": {"Y": {"from": 0.0, "to": 0.2}}}, "without_it_on_the_same_k_points": {"sizes_of_spin_moments_μB": {"Y": {"from": 0.0, "to": 0.2}}}, "list_of_orders": [{"order": "the ground state's order (spins opposed in all of the Y1–Y1 pairs at 5.26 Å)", "energy_meV_per_magnetic_atom": -3.9}, {"order": "spins opposed in 1/3 of the Y1–Y1 pairs at 5.26 Å", "energy_meV_per_magnetic_atom": -1.4}, {"order": "spins opposed in 2/3 of the Y1–Y1 pairs at 5.26 Å", "energy_meV_per_magnetic_atom": 0.0}, {"order": "parallel spins", "energy_meV_per_magnetic_atom": 0}]}, "ground_state": {"method": "r²SCAN+rVV10", "program": "dft", "energy_above_hull_meV_per_atom": 0}, "notes_on_the_results": {"notes": ["By their coarse meshes of k-points, the list's energies can be several meV off.", "The magnetic order is undecided, since the lowest states are too close to rank with confidence. One of them has a net moment of 0.8 μB per formula unit, and the values are for another. Spins are parallel out to 3.28 Å, and opposed in all of the Y1–Y1 pairs at 5.26 Å and in all at 6.20 Å. The spins form alternating (100) layers, 2.6 to 5.3 Å apart. DFT often gives a metal weak moments that the real one lacks, so this one's may not be real.", "This is the lowest state found from 14 collinear starts. The list's distances and energies, per magnetic atom, are from rougher runs with fewer k-points, on the structure relaxed from parallel spins. With the full k-points, and relaxed only where that promised a gain, this state lies 1.7 meV per magnetic atom below parallel spins. Relaxing this order promised next to no gain, so its structure is the one to which the parallel start relaxed. The list leaves out the state without moments, which lies at +10.6. The atoms that count as magnetic here are 2/5 of the Y."]}}